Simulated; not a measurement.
{"film": "amorphous InGaZnO₄ of low density (4.75 g/cm³)", "defect": "one added F", "series": "Added F atoms in amorphous InGaZnO₄ of low density (4.75 g/cm³), from site to site", "method": "Plane-wave PAW DFT in our DFT code, at the one k-point (¼, ¼, ¼) and at the film's own fixed lattice. r²SCAN found the structures, with the middle of a smooth cutoff at 330 eV in the searches and then at 540 eV. HSE06, DD-PBE0 and HISS are single points at those structures, at 510 eV. DD-PBE0 has 1/ε∞ = 0.337 of exact exchange, by the film's calculated ε∞, and HISS is a double range-separated hybrid. An even number of electrons was relaxed without spin, and then tested for a lower magnetic state in r²SCAN, but not in the hybrids. \"HSE06, relaxed\" is no single point, but has each structure converged again in HSE06. At each charge DFT relaxed starting structures about the site. Where a first round of those gave a form of the wanted sort, with an even number of electrons, a learned potential proposed more. The lowest form of that sort was taken, which needn't be the lowest in the cell. Where hops were searched, it then settled, step by step, into any lower minimum that it reaches with its charge kept, either over less than 0.2 eV or, if that minimum is no hop away, by a way no higher than its lowest hop. The film wasn't annealed about it. Only the ion F⁻ was searched, between the film's atoms or in the place of an O that it pushes out. The first starts lay within about 3.5 Å of the chosen O, and were followed wherever they relaxed to. A hop moves the defect by over 1.5 Å, or changes which anions are bonded to each other. It keeps its charge all the way, and in r²SCAN has a barrier back of at least 0.15 eV. Ways on which the charge leaves for a band weren't aimed at, and don't count. A move of under 2.5 Å counts only if the ion both loses a metal and gains one. Changing places with an O was hardly searched. A hop may only cross the void that it's in, and leaving that can take several times as much, so the lowest doesn't show how mobile it is. A hop's barrier is r²SCAN's highest saddle over the start, with no zero-point energy or correction for images. Where it has several, those within 0.1 eV of that one were tested too, and some lower ones, as where its prefactor is large. Its rate adds the waiting time over any of them that lengthens the wait by a quarter or more in some method. An untested one may still be the slowest. A rate is along that one way, and counts no time in any minimum but the start. A hop's end may fall further. A single hop may be undone, so these aren't the activation energies of diffusion. Climbing-image nudged elastic bands (NEBs) ran towards the likeliest neighbouring minima. A saddle was sought at each hump, and any that converged was relaxed down both sides, until saddles, or NEBs with no hump, joined the two ends, or a few rounds had run. The lowest hops found are given, with each sort of end in turn. Rates are from harmonic transition-state theory with quantum modes and no thermal expansion, times Skodje and Truhlar's tunnelling factor for a parabolic barrier. A prefactor is one saddle's rate divided by exp(−barrier/kT), so it includes the zero-point energy, which the barrier leaves out. Every method's rate has r²SCAN's prefactor, in which any other mode within 15 cm⁻¹ of zero counts as 15. The modes are the whole cell's, at the lower cutoff. Structures and charges are r²SCAN's. A way that was still unjoined after a few rounds of NEBs was dropped, unless those put it under every joined hop, in which case more were run. In, Ga and Zn count as bonded to O, F or N within 2.65, 2.35 and 2.5 Å, and to Cl within 0.35 more. Two anions are bonded within 2.1 Å, or 2.3 with Cl. A metal's count of O leaves out an added O₂. Its bond to O is broken or made if it passes that length by 0.15 Å on both sides.", "film's_making": "The film is modelled by 8 cubic, periodic and stoichiometric cells of 168 atoms, with no surface and no hydrogen of their own. A learned potential cooled each from a melt, at 10 K/ps from 1,900 to 700 K, in a swollen box that it then released, which left it less dense, with wider voids. r²SCAN relaxed the cells to zero pressure, though a cube keeps a shear stress of about 1 GPa, and aged them: it put a vacancy (neutral, and +2) or a proton at each O, or a hydride beside each metal atom, relaxed, undid that and relaxed again, and kept any form that was over 0.04 eV lower with no O–O or metal–metal bond. A wider search can still find lower ones. A sputtered or ALD film isn't made so, and its structure may differ.", "known_errors": "At 14 sites of seven such defects in two compositions, r²SCAN's search was repeated with about twice the starts and paths. Two, of F and Cl in an O's place, found lower starts and hadn't ended. Of the others' 14 lowest barriers, eight stayed within 0.05 eV, and six fell, by 3 to 23%, so a lower hop is often missed. Converged again in cells four times as large, in r²SCAN at the lower cutoff, 13 barriers moved by 0.06 eV (root mean square; 4% of their mean), and one of them by about 20%. Another, which moves 26 atoms, didn't converge there. At the same structures, 94 r²SCAN barriers, none of them O₂'s, differed in VASP by 0.05 eV (root mean square; 4% of their mean), and the oxide ion's by 9%. Against the RPA at the same structures, 131 barriers of F, Cl, N₂ and the oxide ion differed by 8% in r²SCAN, 4% in HSE06, 5% in DD-PBE0 and 14% in HISS (root mean squares, over their mean of 1.3 eV). These defects' prefactors weren't tested, and nor was the harmonic approximation.", "lab_check": "We know of no measured barrier or rate that is surely this defect's, so these values are unchecked.", "cell": {"atoms": "In24 Ga24 Zn24 O96", "side_Å": 13.77, "film's_density_g/cm³": 4.75}, "site": "cell 5, site 150, an O that was chosen at random, apart from its cell's others", "charges": [{"charge": "−1", "start": {"it_is": "a fluoride ion", "its_anions": [{"atom": "F", "its_metals_(and_how_many_O_each_has)": "Ga at 2.05 Å (4 O), In at 2.24 Å (5 O), In at 2.31 Å (5 O)", "Bader_charge_e": -0.81}]}, "search": "21 relaxations at neighbouring places, 24 NEBs and 22 saddles, some of which may be the same", "hops": [{"hop": "F moves to another place", "its_move_Å": 4.07, "its_metals": {"kept": "none", "lost": "In2Ga", "gained": "InZn"}, "saddles_on_the_way": 1, "film's_change": {"furthest_move": "F by 4.07 Å", "move_over_0.5_Å": "1 F, 5 O and 3 In", "bonds_broken": "3 In–O and 1 Zn–O", "bonds_made": "1 In–O"}, "saddle": {"its_unstable_mode_moves_most": "F", "its_anions": [{"atom": "F", "its_metals_(and_how_many_O_each_has)": "Zn at 1.93 Å (3 O), In at 2.15 Å (5 O), Zn at 2.38 Å (4 O)", "Bader_charge_e": -0.8}], "atoms_within_3.5_Å_of_the_moving_F_xyz": "F 0.00 0.00 0.00; Zn -0.29 0.02 -1.90; In -0.06 0.46 2.10; Zn 2.32 0.46 -0.23; O -1.99 -0.19 1.52; O 2.06 -1.41 -0.45; O 1.66 1.45 1.34; O 1.53 0.95 -2.01; O -1.90 1.03 -1.65; O 1.11 -1.16 2.62; Zn 2.13 -2.05 1.38; In -3.11 1.05 0.27; O -0.10 -1.58 -2.97", "imaginary_wavenumber_cm⁻¹": 56}, "end": {"it_is": "a fluoride ion", "its_anions": [{"atom": "F", "its_metals_(and_how_many_O_each_has)": "Zn at 1.99 Å (3 O), In at 2.35 Å (4 O)", "Bader_charge_e": -0.81}]}, "end_over_the_start_eV": {"r²SCAN": 0.96, "HSE06": 0.81, "DD-PBE0": 0.8, "HISS": 0.78, "HSE06, relaxed": 0.82}, "barrier_eV": {"r²SCAN": 1.16, "HSE06": 0.95, "DD-PBE0": 0.91, "HISS": 0.84, "HSE06, relaxed": 0.93}, "barrier's_range_across_methods": {"eV": 0.32, "percent_of_their_mean": 34}, "repeats": [{"method": "Exact exchange with RPA correlation in our DFT code, on r²SCAN's orbitals, with a screening cutoff of 200 eV and at the same k-point and structures. The program warns of so coarse a mesh, but in one InGaZnO₄ cell a 2×2×2 one moved a level and two barriers of vacancies or H by under 0.01 eV (about 1% of a barrier).", "barrier_eV": 1.09}], "zero-point_change_eV": 0.03, "rates": {"100 °C": {"prefactor_THz": 13.0, "log10_of_the_rate_per_second": {"r²SCAN": -2.6, "HSE06": 0.2, "DD-PBE0": 0.9, "HISS": 1.8, "HSE06, relaxed": 0.5}, "range_in_decades": 4.3}, "250 °C": {"prefactor_THz": 18.0, "log10_of_the_rate_per_second": {"r²SCAN": 2.1, "HSE06": 4.1, "DD-PBE0": 4.5, "HISS": 5.2, "HSE06, relaxed": 4.3}, "range_in_decades": 3.1}, "400 °C": {"prefactor_THz": 21.0, "log10_of_the_rate_per_second": {"r²SCAN": 4.6, "HSE06": 6.2, "DD-PBE0": 6.5, "HISS": 7.0, "HSE06, relaxed": 6.3}, "range_in_decades": 2.4}}}, {"hop": "F moves to another place", "its_move_Å": 3.27, "its_metals": {"kept": "In", "lost": "InGa", "gained": "GaZn"}, "saddles_on_the_way": 1, "film's_change": {"furthest_move": "F by 3.27 Å", "move_over_0.5_Å": "1 F and 3 O", "bonds_broken": "1 In–O and 1 Zn–O", "bonds_made": "1 In–O"}, "saddle": {"its_unstable_mode_moves_most": "F", "its_anions": [{"atom": "F", "its_metals_(and_how_many_O_each_has)": "In at 2.08 Å (4 O), Zn at 2.15 Å (4 O)", "Bader_charge_e": -0.8}], "atoms_within_3.5_Å_of_the_moving_F_xyz": "F 0.00 0.00 0.00; In -1.38 -0.88 1.28; Zn 1.76 0.45 -1.16; O 0.66 -0.90 2.23; O -1.72 0.14 -1.83; Ga 1.59 -1.94 0.84; Ga -2.30 1.28 -0.57; O 1.94 -1.59 -0.98; O 2.26 1.54 0.49; O -2.59 0.76 1.22; O 0.91 1.34 -2.62; O -2.44 -2.12 0.01; In -1.80 -1.95 -1.92; In 2.37 0.47 2.34", "imaginary_wavenumber_cm⁻¹": 101}, "end": {"it_is": "a fluoride ion", "its_anions": [{"atom": "F", "its_metals_(and_how_many_O_each_has)": "Ga at 2.11 Å (4 O), In at 2.17 Å (4 O), Zn at 2.39 Å (4 O)", "Bader_charge_e": -0.79}]}, "end_over_the_start_eV": {"r²SCAN": 1.21, "HSE06": 1.18, "DD-PBE0": 1.2, "HISS": 1.19, "HSE06, relaxed": 1.18}, "barrier_eV": {"r²SCAN": 1.39, "HSE06": 1.38, "DD-PBE0": 1.38, "HISS": 1.38, "HSE06, relaxed": 1.38}, "barrier's_range_across_methods": {"eV": 0.01, "percent_of_their_mean": 1}, "zero-point_change_eV": -0.01, "rates": {"100 °C": {"prefactor_THz": 11.0, "log10_of_the_rate_per_second": {"r²SCAN": -5.7, "HSE06": -5.5, "DD-PBE0": -5.6, "HISS": -5.6, "HSE06, relaxed": -5.6}, "range_in_decades": 0.2}, "250 °C": {"prefactor_THz": 12.0, "log10_of_the_rate_per_second": {"r²SCAN": -0.3, "HSE06": -0.2, "DD-PBE0": -0.2, "HISS": -0.2, "HSE06, relaxed": -0.2}, "range_in_decades": 0.1}, "400 °C": {"prefactor_THz": 12.0, "log10_of_the_rate_per_second": {"r²SCAN": 2.7, "HSE06": 2.8, "DD-PBE0": 2.7, "HISS": 2.7, "HSE06, relaxed": 2.7}, "range_in_decades": 0.1}}}], "barriers_of_the_other_hops_that_were_found,_in_r²SCAN_at_the_lower_cutoff_eV": [1.7, 1.91, 1.96]}], "note_on_the_runs": "A run of rough relaxations has up to four, with the time of all and the steps of the longest.", "run_times": ["rough r²SCAN relaxations of a search, in our DFT code, 6 runs (169 atoms): 139 to 1,067 s each on 4 vCPUs (AMD EPYC, Intel Xeon).", "rough r²SCAN bands, with their saddles and descents, in our DFT code, 24 runs (169 atoms): 362 to 11,280 s each on 4 vCPUs (AMD EPYC, Intel Xeon).", "r²SCAN saddle search and single point, in our DFT code, 2 runs (169 atoms): 779 to 912 s each on 8 vCPUs (Intel Xeon).", "single points in HSE06, DD-PBE0, HISS, with the search for lower states, in our DFT code, 4 runs (169 atoms): 58 to 70 s each on one H100.", "HSE06 saddle search and single point, in our DFT code, 2 runs (169 atoms): 42 to 53 s each on one H100.", "r²SCAN relaxation and single point, in our DFT code, 2 runs (169 atoms): 194 to 915 s each on 8 vCPUs (AMD EPYC, Intel Xeon).", "HSE06 relaxation and single point, in our DFT code, 2 runs (169 atoms): 26 to 27 s each on one H100.", "the whole cell's rough r²SCAN force constants, by finite differences, in our DFT code, 3 runs (169 atoms): 238 to 286 s each on one H100.", "single point with r²SCAN, then the RPA, in our DFT code, 2 runs (169 atoms): 413 to 434 s each on one H100."]}